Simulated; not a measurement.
{"formula": "Sc7Au2S2", "space_group": "Imm2", "property": "magnetic ground state among collinear orders", "method": {"name": "r²SCAN", "program": "dft", "known_error": "On metals with no moment on V to Ni or in an f shell in our tests, it told rightly whether a magnet has a net moment or is an antiferromagnet in 4 of 7, gave moments to 7 of 18 that have no magnetic order, and made weak magnets' moments several times too large. Its competing phases and elements may have used any of our builds. Put on one zero, their energies agreed within 0.13 meV per atom in nine of ten, but about one magnetic run in fifty ended in another state."}, "notes": ["The moments are spins alone, and a site's is that within a sphere whose radius is about 0.4 of its atom's shortest bond.", "A label such as Sc1 counts that element's sites, in the structure's order.", "The values with spin–orbit coupling rest on a further run, with no atom moved and the spins started along c. All the others leave it out.", "The polarisation is averaged over about 0.1 eV.", "r²SCAN can give a metal moments that are too large, or that the real one lacks, and can choose the wrong order."], "caution": "Some of these results are doubtful; see the notes after them.", "values": {"magnetic_order": "ferromagnetic", "kind_of_order_is_decided_in_this_method": true, "net_moment_μB_per_formula_unit": 2.43, "magnetisation_T": 0.13, "site_moments_μB": {"Sc1": 0.16, "Sc2": 0.34, "Sc3": 0.12, "Sc4": 0.11, "Au": 0.03}, "spin_polarisation_at_fermi_level_percent": 31, "with_spin_orbit": {"sizes_of_spin_moments_μB": {"Sc": {"from": 0.11, "to": 0.34}}, "net_spin_moment_μB_per_formula_unit": 2.39}, "without_it_on_the_same_k_points": {"sizes_of_spin_moments_μB": {"Sc": {"from": 0.11, "to": 0.34}}, "net_spin_moment_μB_per_formula_unit": 2.38}, "list_of_orders": [{"order": "parallel spins", "energy_meV_per_magnetic_atom": 0}, {"order": "spins opposed in none of the Sc2–Sc2 pairs at 3.68 Å, all of the Sc1–Sc2 pairs at 5.77 Å and all of the Sc2–Sc2 pairs at 6.13 Å", "energy_meV_per_magnetic_atom": 14.2}, {"order": "spins opposed in none of the Sc2–Sc2 pairs at 3.68 Å and half at 6.13 Å (0.3 μB on only 2/3 of the Sc)", "energy_meV_per_magnetic_atom": 17.2}]}, "structure": {"cell": {"a": 3.68, "b": 13.841, "c": 8.745}, "sites": [["Sc", "2a", 0, 0, 0], ["Sc", "4d", 0, 0.1098, 0.4], ["Sc", "4d", 0, 0.3214, 0.6195], ["Sc", "4d", 0, 0.3719, 0.2403], ["Au", "4d", 0, 0.236, 0.9147], ["S", "2a", 0, 0, 0.6526], ["S", "2b", 0, 0.5, 0.743]], "relaxed_in": "r²SCAN", "starting_structure": "a guess, made by putting other elements into a structure that a learned potential had relaxed, and scaling its cell"}, "ground_state": {"method": "r²SCAN", "program": "dft", "energy_above_hull_meV_per_atom": 70}, "notes_on_the_results": {"notes": ["By their coarse meshes of k-points, the list's energies can be several meV off.", "The pairs that S bridges at over 140° are Sc–S–Sc at 5.30 Å (145°) and 5.46 Å (145°).", "This is the lowest state found from 11 collinear starts. The list's distances and energies, per magnetic atom, are from rougher runs with fewer k-points, on the structure relaxed from parallel spins. With the two compared states relaxed and with the full k-points, the best other state lies 12.3 meV per magnetic atom higher. Most of the moment lies outside the spheres of the atoms that count as magnetic, so these energies aren't couplings between those atoms' spins. The list leaves out further states, from +30 up. The atoms that count as magnetic here are 2/7 of the Sc."]}}